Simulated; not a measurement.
{"series": "Local modes of B_Al–N_i in wurtzite AlN, by charge", "what_changes": "the charge", "about": "These values are gathered from the members' own records, and the series may have further members that aren't given here. A pair of members is compared in the methods that have both. The methods disagree on it if two put it in opposite orders, each by more than any stated margin, and it's otherwise too close to tell if one is within that margin. Signs are counted likewise. A percentage is null where the mean size is within the margin. Agreement between methods doesn't show that they're right.", "quantities": [{"quantity": "the harmonic wavenumber of the highest local vibrational mode of the defect's light atoms and their neighbours, in cm⁻¹", "methods_and_checks": ["Plane-wave PAW DFT in VASP, by finite displacements, in cells of 64 to 224 sites. Each method relaxes the defect itself, on one fixed lattice. A mode counts as local only outside the host's phonon bands, so a defect with none may still vibrate faster than one whose mode lies in a gap between them. Another method's value is for the mode that is highest in r²SCAN, though it may not be that method's own highest. It's r²SCAN's value times their ratio, which may be from a smaller cell or fewer k-points. A small v is a vacancy. For modes of heavier atoms, r²SCAN passed a check against 45 measured lines in semiconductors, with none in an oxide. It found no mode for one. Its harmonic values of the rest were 2.0% off on average and 9% at worst, and its changes between defects in one host were 8% off, with the right sign in 269 of the 270 that were over 3%. HSE06 was about 2% off, and PBEsol and RPBE 3 to 4% too low."], "members": [{"member": "-1", "note": "In r²SCAN it lies 33% above the host's phonon bands. The light atom with the largest share is N (51%), which is nearest to B at 1.47 Å and N at 1.49 Å.", "r²SCAN": 1192.0, "HSE06": 1235.0, "PBEsol": 1183.0, "RPBE": 1174.0}, {"member": "+1", "note": "In r²SCAN it lies 63% above the host's phonon bands. The light atom with the largest share is N (51%), which is nearest to N at 1.28 Å and B at 1.63 Å. Its spin is undecided.", "r²SCAN": 1463.0, "HSE06": 1541.0, "PBEsol": 1454.0, "RPBE": 1433.0}, {"member": "+2", "note": "In r²SCAN it lies 49% above the host's phonon bands. The light atom with the largest share is N (55%), which is nearest to N at 1.42 Å and N at 1.42 Å.", "r²SCAN": 1342.0, "HSE06": 1377.0, "PBEsol": 1340.0, "RPBE": 1328.0}, {"member": "+3", "note": "In r²SCAN it lies 52% above the host's phonon bands. The light atom with the largest share is N (61%), which is nearest to N at 1.30 Å and N at 1.35 Å. Its form may be metastable in r²SCAN.", "r²SCAN": 1366.0, "HSE06": 1463.0, "PBEsol": 1347.0, "RPBE": 1328.0}], "agreement": {"margin": 10.0, "all methods": {"on_each_member's_sign": {"agree": 4, "disagree": 0}, "on_each_pair's_order": {"agree": 5, "disagree": 0, "too_close_to_tell": 1}}, "HSE06 against r²SCAN": {"on_each_member's_sign": {"agree": 4, "disagree": 0}, "on_each_pair's_order": {"agree": 6, "disagree": 0}, "mean_difference": 63.2, "mean_absolute_difference_as_percent_of_the_mean_size": 4.7, "mean_absolute_difference_in_changes_between_members_as_percent_of_their_mean_size": 26.4}, "PBEsol against r²SCAN": {"on_each_member's_sign": {"agree": 4, "disagree": 0}, "on_each_pair's_order": {"agree": 5, "disagree": 0, "too_close_to_tell": 1}, "mean_difference": -9.75, "mean_absolute_difference_as_percent_of_the_mean_size": 0.7, "mean_absolute_difference_in_changes_between_members_as_percent_of_their_mean_size": 6.1}, "RPBE against r²SCAN": {"on_each_member's_sign": {"agree": 4, "disagree": 0}, "on_each_pair's_order": {"agree": 5, "disagree": 0, "too_close_to_tell": 1}, "mean_difference": -25.0, "mean_absolute_difference_as_percent_of_the_mean_size": 1.9, "mean_absolute_difference_in_changes_between_members_as_percent_of_their_mean_size": 10.0}}}]}